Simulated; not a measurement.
{"what": "the Hf 4f XPS line, atom by atom", "series": ["the Hf 4f line in this stack, by the atom's bonds and depth, with typical atoms of the commonest and the most unlike bondings"], "stack": "amorphous HfO₂ on amorphous In₂O₃", "model": "The clean cell has 250 atoms and is 11.0 × 11.0 Å in the plane. It repeats 14 Å of amorphous In₂O₃ and 12 Å of amorphous HfO₂, with no vacuum. The periodic stack has 14 Å of amorphous In₂O₃ and 12 Å of amorphous HfO₂, with two abrupt interfaces and no hydrogen. Both glasses were melted and quenched together, with walls to keep their cations from mixing, on the learned potential NEP89, and then annealed on the learned potential PET-MAD, while a restraint kept the layers from polarising along the normal. This one was chosen from 8 that r²SCAN relaxed, by their energies, gaps, built-in fields and odd coordinations. r²SCAN aged it by keeping whichever of 420 local disturbances lowered it without ordering the glass further, and relaxed its atoms and its period at a fixed area. It is one model of many possible local structures.", "method": "XPS binding energies by ΔSCF in VASP 6.6.1, with plane waves to 420 eV and PAW potentials, in the screened hybrid HSE06, the meta-GGA r²SCAN and the GGA PBEsol, each self-consistent. A binding energy is the total energy with one core electron taken from one atom, less the ground state's, with the atoms held. The valence electrons relax about the hole. The hole is spherical and has no spin, and the other core electrons are frozen, so there are no multiplets, spin–orbit splittings, satellites or widths. The structures were relaxed beforehand in our DFT code's HSE06. The runs have the one k-point (¼, ¼, ¼). The electron leaves the cell, and the hole's periodic images are removed by this study's own solution of Komsa and Pasquarello's model, with the layers' calculated optical permittivities. That leaves a lone hole at its nearest interface, with the thick layer on each side going on for ever, and with any layer of under 8.5 Å between them as it is. No layer has free carriers. The PAW files are Hf_sv_GW, In_d and O. VASP's warning from BRMIX comes once, as a charged cell's run starts from neutral atoms' densities, and is harmless there. Where mixing didn't settle, a run went on by direct minimisation, and any error from FEXCP is that first try's.", "known_errors": "Against measurements, this study's HSE06 values (r²SCAN's at metals) were off on average by 0.32 eV (28.4%) in 55 shifts of atoms at interfaces or defects (with the right sign in 50 of the 51 of 0.3 eV or more), 0.33 eV (12.1%) in 16 shifts between layers (with the right sign in 16 of the 16 of 0.3 eV or more) and 0.42 eV (42% of a typical shift of 1 eV) in 38 lines counted from another element's or from a metal's Fermi level. Our marks are 25% with nine right signs in ten for each of the first two groups, and 0.5 eV for the third. By those, the first misses. Without GeO₂'s values, whose miss led us to change Ge's PAW file, the first group was 0.29 eV (26.6%) off, and the first misses. 49 more measured values have no calculated one. A measured peak's assignment to a bonding is itself often inferred, and some were measured on another shell, as Ga's and Ge's 3d. As a test of the frozen core, HSE06's shifts between gas molecules were set against all-electron ΔSCF in PySCF: Hf 4f was, on average over 3 shifts, 0.29 eV (21%) too large. In r²SCAN, a cell of twice the area moved six shifts in three clean stacks by up to 0.04 eV (4% of a shift of 1 eV), and a 4 × 4 mesh of k-points by up to 0.01. A shift between two layers includes this model's interface dipole. Its error can only be judged from the band offsets, which have the functional's own error too.", "conventions": "A shift is positive where the binding energy is higher, and counts from a layer's mean line in the clean stack: Hf 4f from that of the amorphous HfO₂. A mean line is that of the layer's regular inner atoms, with their mean initial state and the mean screening of up to three of them. A shift's initial-state part is that of the core's Kohn–Sham level in the ground state, and its final-state part is the rest, which comes from how the hole is screened. Each binding energy is calculated as a difference from the same line in a gas. A shift uses no measured value. The valence edge of amorphous In₂O₃ is its bulk's, at the layer's middle in the clean stack, in each functional's own bands, and a crystal's includes spin–orbit coupling. Its distance from this cell's last filled level is our DFT code's, with r²SCAN's for PBEsol. A measurement from the Fermi level is higher by that level's height over the edge. An IAO charge is an atom's charge in our DFT code's intrinsic atomic orbitals, in HSE06, without the hole. Atoms keep their numbers in the clean stack. A depth counts from the plane that divides two layers, which an interface's own atoms can lie on either side of. Interface 1 is amorphous In₂O₃ under amorphous HfO₂. Interface 2 is amorphous In₂O₃ over amorphous HfO₂.", "mean_lines": [{"line": "Hf 4f", "layer": "amorphous HfO₂", "inner_atoms": 21, "of_which_a_hole_counts_in_the_mean": 3, "shift_eV": "the zero", "Hf 4f binding energy from the valence edge of amorphous In₂O₃, less that of gaseous HfF₄ from the vacuum, eV": {"HSE06": -11.4, "r²SCAN": -10.61, "PBEsol": -10.35}, "standard_deviation_of_their_initial_state_shifts_in_PBEsol_eV": 0.19, "slope_of_the_layer's_initial_state_shifts_along_z_in_PBEsol_eV_per_nm": 0.0, "part of the line that is screening by the other layers, in the continuum model, eV": 0.0}], "atoms_with_a_hole": [{"atom": "Hf139", "place": "0.6 Å into the amorphous HfO₂ from interface 1", "bonds_angstrom": {"O197": 2.016, "O237": 2.072, "O107": 2.103, "O113": 2.15, "O243": 2.191, "O224": 2.245}, "iao_charge": 1.65, "Hf 4f shift, eV": {"HSE06": -0.08, "r²SCAN": -0.1, "PBEsol": -0.09}, "parts_of_PBEsol's_shift_eV": {"initial_state": -0.04, "final_state": -0.05}}, {"atom": "Hf142", "place": "0.7 Å into the amorphous HfO₂ from interface 1", "bonds_angstrom": {"O89": 2.038, "O116": 2.083, "O250": 2.153, "O55": 2.177, "O245": 2.178, "O231": 2.316, "O113": 2.359}, "iao_charge": 1.6, "Hf 4f shift, eV": {"HSE06": 0.05, "r²SCAN": 0.05, "PBEsol": 0.05}, "parts_of_PBEsol's_shift_eV": {"initial_state": 0.13, "final_state": -0.08}}, {"atom": "Hf166", "place": "2.4 Å into the amorphous HfO₂ from interface 1", "bonds_angstrom": {"O177": 2.053, "O174": 2.074, "O129": 2.119, "O183": 2.138, "O204": 2.182, "O68": 2.195, "O98": 2.393, "O197": 2.635}, "iao_charge": 1.5, "Hf 4f shift, eV": {"HSE06": -0.46, "r²SCAN": -0.43, "PBEsol": -0.43}, "parts_of_PBEsol's_shift_eV": {"initial_state": -0.36, "final_state": -0.07}}, {"atom": "Hf144", "place": "3.2 Å into the amorphous HfO₂ from interface 1", "bonds_angstrom": {"O208": 1.951, "O106": 1.994, "O206": 2.033, "O201": 2.069, "O188": 2.176}, "iao_charge": 1.58, "Hf 4f shift, eV": {"HSE06": 0.27, "r²SCAN": 0.24, "PBEsol": 0.24}, "parts_of_PBEsol's_shift_eV": {"initial_state": 0.22, "final_state": 0.02}}, {"atom": "Hf133", "place": "6.0 Å into the amorphous HfO₂ from interface 1", "bonds_angstrom": {"O200": 2.096, "O123": 2.101, "O198": 2.102, "O171": 2.128, "O208": 2.135, "O210": 2.185, "O249": 2.231}, "iao_charge": 1.54, "Hf 4f shift, eV": {"HSE06": -0.07, "r²SCAN": -0.07, "PBEsol": -0.05}, "parts_of_PBEsol's_shift_eV": {"initial_state": -0.03, "final_state": -0.02}}, {"atom": "Hf164", "place": "5.7 Å into the amorphous HfO₂ from interface 2", "bonds_angstrom": {"O219": 1.897, "O236": 2.014, "O172": 2.039, "O95": 2.083, "O59": 2.143}, "iao_charge": 1.55, "Hf 4f shift, eV": {"HSE06": -0.25, "r²SCAN": -0.26, "PBEsol": -0.23}, "parts_of_PBEsol's_shift_eV": {"initial_state": -0.28, "final_state": 0.05}}, {"atom": "Hf162", "place": "5.7 Å into the amorphous HfO₂ from interface 2", "bonds_angstrom": {"O214": 2.001, "O232": 2.003, "O187": 2.026, "O210": 2.174, "O105": 2.218, "O193": 2.236}, "iao_charge": 1.55, "Hf 4f shift, eV": {"HSE06": 0.14, "r²SCAN": 0.13, "PBEsol": 0.12}, "parts_of_PBEsol's_shift_eV": {"initial_state": 0.14, "final_state": -0.02}}, {"atom": "Hf143", "place": "4.4 Å into the amorphous HfO₂ from interface 2", "bonds_angstrom": {"O222": 2.103, "O108": 2.14, "O124": 2.178, "O244": 2.195, "O246": 2.22, "O186": 2.226, "O249": 2.235, "O76": 2.355}, "iao_charge": 1.55, "Hf 4f shift, eV": {"HSE06": 0.09, "r²SCAN": 0.1, "PBEsol": 0.09}, "parts_of_PBEsol's_shift_eV": {"initial_state": 0.18, "final_state": -0.09}}, {"atom": "Hf168", "place": "2.8 Å into the amorphous HfO₂ from interface 2", "bonds_angstrom": {"O227": 2.032, "O103": 2.032, "O76": 2.061, "O175": 2.066, "O65": 2.087, "O172": 2.124}, "iao_charge": 1.49, "Hf 4f shift, eV": {"HSE06": -0.58, "r²SCAN": -0.56, "PBEsol": -0.55}, "parts_of_PBEsol's_shift_eV": {"initial_state": -0.58, "final_state": 0.03}}], "agreement_of_the_functionals_on_those_shifts": {"margin": 0.1, "all methods": {"on_each_atom's_sign": {"agree": 5, "disagree": 0, "too_close_to_tell": 4}, "on_each_pair's_order": {"agree": 31, "disagree": 0, "too_close_to_tell": 5}}, "r²SCAN against HSE06": {"on_each_atom's_sign": {"agree": 5, "disagree": 0, "too_close_to_tell": 4}, "on_each_pair's_order": {"agree": 32, "disagree": 0, "too_close_to_tell": 4}, "mean_difference": -0.00111, "mean_absolute_difference_as_percent_of_the_mean_size": 6.5, "mean_absolute_difference_in_changes_between_atoms_as_percent_of_their_mean_size": 6.8}, "PBEsol against HSE06": {"on_each_atom's_sign": {"agree": 5, "disagree": 0, "too_close_to_tell": 4}, "on_each_pair's_order": {"agree": 31, "disagree": 0, "too_close_to_tell": 5}, "mean_difference": 0.00444, "mean_absolute_difference_as_percent_of_the_mean_size": 8.0, "mean_absolute_difference_in_changes_between_atoms_as_percent_of_their_mean_size": 7.8}}, "PBEsol's initial-state shifts of all the Hf atoms, with no hole": [{"layer": "amorphous HfO₂", "bonded_to": "five O", "atoms": 3, "mean_eV": -0.06, "range_eV": [-0.28, 0.22]}, {"layer": "amorphous HfO₂", "bonded_to": "six O", "atoms": 12, "mean_eV": -0.16, "range_eV": [-0.62, 0.14]}, {"layer": "amorphous HfO₂", "bonded_to": "seven O", "atoms": 22, "mean_eV": -0.01, "range_eV": [-0.28, 0.31]}, {"layer": "amorphous HfO₂", "bonded_to": "eight O", "atoms": 3, "mean_eV": -0.04, "range_eV": [-0.36, 0.18]}], "median minutes for one hole on 32 CPUs, with each functional starting from the last one's orbitals": {"PBEsol": 7.9, "r²SCAN": 5.8, "HSE06": 43.2}, "run_times": ["single points of the ground state in VASP, in PBEsol, then r²SCAN, then HSE06 (250 atoms): 4,957 s on 32 vCPUs (Intel Xeon).", "single points with a core hole in VASP, in PBEsol, then r²SCAN, then HSE06, 9 runs (250 atoms): 2,867 to 5,660 s each on 32 vCPUs (AMD EPYC, Intel Xeon)."]}